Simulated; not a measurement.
{"series": "Defects on a site of Al in wurtzite AlN, at the charge +1", "what_changes": "the guest", "about": "These values are gathered from the members' own records, and the series may have further members that aren't given here. A pair of members is compared in the methods that have both. The methods disagree on it if two put it in opposite orders, each by more than any stated margin, and it's otherwise too close to tell if one is within that margin. Signs are counted likewise. A percentage is null where the mean size is within the margin. Agreement between methods doesn't show that they're right.", "quantities": [{"quantity": "the relaxation volume with the Fermi level tied to the conduction band's edge, in Å³", "methods_and_checks": ["Plane-wave PAW DFT, from supercells' stresses, with each method on its own lattice. Against measurements, and as a share of their mean size, HSE06 missed the volumes of 12 dopants in Si, Ge, GaAs and diamond by 20% on average, the pressure shifts of 16 levels in Si, Ge, GaAs and InP by 19%, and the traceless dipoles of 6 defects in Si and diamond by 26%, with every clear sign right. Most of those levels' shifts are largely the band's own. No other host was checked, and so no oxide or nitride."], "members": [{"member": "B on a site of Al", "HSE06": 2.3, "DD-r²SCAN": 2.4, "r²SCAN": 2.1}, {"member": "C on a site of Al", "HSE06": -5.7, "DD-r²SCAN": -5.4, "r²SCAN": -5.4}, {"member": "Ca on a site of Al", "HSE06": 19.5, "DD-r²SCAN": 19.5, "r²SCAN": 19.1}, {"member": "Cd on a site of Al", "HSE06": 17.2, "DD-r²SCAN": 17.4, "r²SCAN": 16.8}, {"member": "Co on a site of Al", "HSE06": 8.2, "DD-r²SCAN": 8.2, "r²SCAN": 8.1}, {"member": "Cr on a site of Al", "HSE06": 7.6, "DD-r²SCAN": 7.7, "r²SCAN": 7.7}, {"member": "Fe on a site of Al", "HSE06": 8.3, "DD-r²SCAN": 8.8, "r²SCAN": 8.0}, {"member": "Ge on a site of Al", "HSE06": 7.6, "DD-r²SCAN": 7.5, "r²SCAN": 7.5}, {"member": "Hf on a site of Al", "HSE06": 14.9, "DD-r²SCAN": 14.9, "r²SCAN": 14.7}, {"member": "Hg on a site of Al", "HSE06": 18.2, "DD-r²SCAN": 18.4, "r²SCAN": 18.0}, {"member": "Ir on a site of Al", "HSE06": 11.1, "DD-r²SCAN": 11.2, "r²SCAN": 11.4}, {"member": "Mn on a site of Al", "HSE06": 7.7, "DD-r²SCAN": 7.9, "r²SCAN": 7.6}, {"member": "Mo on a site of Al", "HSE06": 12.1, "DD-r²SCAN": 12.3, "r²SCAN": 12.3}, {"member": "N on a site of Al", "HSE06": 1.1, "DD-r²SCAN": 1.3, "r²SCAN": 0.9}, {"member": "Os on a site of Al", "HSE06": 10.5, "DD-r²SCAN": 10.7, "r²SCAN": 10.8}, {"member": "Pd on a site of Al", "HSE06": 12.2, "DD-r²SCAN": 12.2, "r²SCAN": 12.4}, {"member": "Pt on a site of Al", "HSE06": 12.4, "DD-r²SCAN": 12.5, "r²SCAN": 12.8}, {"member": "Re on a site of Al", "HSE06": 11.0, "DD-r²SCAN": 11.2, "r²SCAN": 11.2}, {"member": "Ru on a site of Al", "HSE06": 10.4, "DD-r²SCAN": 10.5, "r²SCAN": 10.6}, {"member": "Si on a site of Al", "HSE06": 3.6, "DD-r²SCAN": 3.6, "r²SCAN": 3.5}, {"member": "Sn on a site of Al", "HSE06": 14.6, "DD-r²SCAN": 14.5, "r²SCAN": 14.7}, {"member": "Sr on a site of Al", "HSE06": 23.3, "DD-r²SCAN": 23.3, "r²SCAN": 23.2}, {"member": "Ta on a site of Al", "HSE06": 13.3, "DD-r²SCAN": 13.4, "r²SCAN": 13.2}, {"member": "Tc on a site of Al", "HSE06": 10.8, "DD-r²SCAN": 10.9, "r²SCAN": 10.9}, {"member": "Ti on a site of Al", "HSE06": 9.7, "DD-r²SCAN": 9.8, "r²SCAN": 9.8}, {"member": "W on a site of Al", "HSE06": 12.2, "DD-r²SCAN": 12.5, "r²SCAN": 12.4}, {"member": "Y on a site of Al", "HSE06": 19.2, "DD-r²SCAN": 19.4, "HSEsol": 18.7}, {"member": "Zn on a site of Al", "HSE06": 11.6, "DD-r²SCAN": 11.9, "r²SCAN": 10.5}, {"member": "Zr on a site of Al", "HSE06": 15.4, "DD-r²SCAN": 15.5, "r²SCAN": 15.5}, {"member": "vanadium on a site of Al", "HSE06": 8.4, "DD-r²SCAN": 8.5, "r²SCAN": 8.5}], "agreement": {"margin": 0.7, "all methods": {"on_each_member's_sign": {"agree": 30, "disagree": 0}, "on_each_pair's_order": {"agree": 391, "disagree": 0, "too_close_to_tell": 44}}, "DD-r²SCAN against HSE06": {"on_each_member's_sign": {"agree": 30, "disagree": 0}, "on_each_pair's_order": {"agree": 396, "disagree": 0, "too_close_to_tell": 39}, "mean_difference": 0.127, "mean_absolute_difference_as_percent_of_the_mean_size": 1.2, "mean_absolute_difference_in_changes_between_members_as_percent_of_their_mean_size": 2.2}, "r²SCAN against HSE06": {"on_each_member's_sign": {"agree": 29, "disagree": 0}, "on_each_pair's_order": {"agree": 364, "disagree": 0, "too_close_to_tell": 42}, "mean_difference": -0.0241, "mean_absolute_difference_as_percent_of_the_mean_size": 2.0, "mean_absolute_difference_in_changes_between_members_as_percent_of_their_mean_size": 5.0}}}]}